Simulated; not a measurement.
{"material": "P-4m2 AlInAs₂(100) [zincblende (110)] on Pnma ThSe₂(100)", "family": "junctions of semiconductors and insulators", "design": {"substrate": "ThSe2", "film": "AlInAs2", "fit": 1}, "method": "One abrupt interface between two stoichiometric slabs in vacuum, at 0 K, with the film strained to the substrate. Indices are on the axes of each space group's standard setting. Each crystal was relaxed beforehand in r²SCAN+rVV10 in VASP. The learned potential PET-MAD ranked its faces and endings, and with D3 chose the arrangement, and but for magnetic metals and some other magnets set the film's thinning and inner displacements and each slab's far face, which DFT holds as they are. r²SCAN+rVV10 in our DFT code (PAW, 480 eV, dipole correction) relaxed up to 6 Å on each side of the interface, and the same atoms of each slab alone, for up to three pairs of endings. The values are those of the pair with the highest work of separation less the cost of its two cuts, which is the potential's less what the bare slabs gain in DFT. Band edges are those of the unstrained bulk crystals in HSE06, plus any spin–orbit shift from r²SCAN in VASP, lined up by the atoms' potentials in each slab's middle, and followed to the interface along any field there.", "check_against_measurements": {"summary": "The valence offsets were compared with published measurements on 103 pairs, whatever face was measured, and the conduction offsets on 40, many of them derived from measured gaps. They were 0.91 and 0.93 eV off (root mean square). Half of the valence offsets were within 0.38 eV, but 19 missed by over 1 eV, and the worst by 3.9 eV. Sorted afterwards, those with a face that is said to be made neutral by a partly filled plane, or with a warning of a field, did no better than predicting no change, and those with a gap of over 6 eV were about 1.2 eV off. The work and the dipole are unchecked. About a fifth of the library was added after this comparison: most of its magnets, ordered alloys and semimetals, every crystal of over 24 atoms, and those with Pr, Nd or a noble gas.", "properties": {"valence offset": {"bar": "missed, with a mean error in a change of 0.92 eV, against a bar of 0.35 and 1.76 for predicting no change", "least_change_taken_as_resolved": "0.95 eV"}, "conduction offset": {"bar": "missed, with a mean error in a change of 0.70 eV, against a bar of 0.35 and 1.42 for predicting no change", "least_change_taken_as_resolved": "0.95 eV"}}}, "warnings": ["Under this face, AlInAs₂'s ordered cell has planes with unlike shares of In and Al, where a random alloy's are alike. So its bare levels and the values belong to this ordering and ending, and needn't be the alloy's.", "AlInAs₂ is a small ordered cell, which stands for a crystal whose mixed atoms are usually disordered. Its gap and band edges may differ from a random one's by a few tenths of an eV.", "Nothing tests how far the two crystals would react in time, or whether this interface could be grown. Other faces, endings or oxygen contents can give very different values."], "caution": "Some of these results are doubtful; see the notes after them.", "substrate": {"formula": "ThSe2", "space_group": "Pnma", "lattice_lengths_A": [7.611, 4.432, 9.085], "face": "(100)", "cells_in_the_ending": 1, "outer_planes_before_relaxing": "Se, Se at 1.3 Å, Th₂ at 2.1 Å, Se at 3.0 Å", "on_the_relaxed_bare_face": "each element's outermost atom lies at a depth of 0.0 Å for Se and 1.7 Å for Th", "hse06_gap_eV": 1.05, "r2scan_rvv10_gap_without_spin_orbit_coupling_eV": 0.93, "spin_orbit_coupling_included": true, "bare_ionisation_energy_eV": 6.29, "bare_electron_affinity_eV": 5.24}, "film": {"formula": "AlInAs2", "space_group": "P-4m2", "lattice_lengths_A": [4.14, 4.14, 5.898], "face": "(100)", "cells_in_the_ending": 1, "outer_planes_before_relaxing": "AlAs, InAs at 2.1 Å", "on_the_relaxed_bare_face": "each element's outermost atom lies at a depth of 0.0 Å for As, 0.8 Å for Al and 2.2 Å for In", "note": "The lattice lengths are the unstrained crystal's, and the bare levels the strained film's.", "hse06_gap_eV": 1.4, "r2scan_rvv10_gap_without_spin_orbit_coupling_eV": 1.22, "spin_orbit_coupling_included": true, "bare_ionisation_energy_eV": 5.41, "bare_electron_affinity_eV": 4.01}, "fit": "5 cells of AlInAs₂(100) on 3 of ThSe₂(100), with [02-1] along [011], in 120.8 Å² and 228 atoms; the film is strained by +3.0% and −3.9% in the plane and −0.2% along its normal", "values": {"valence_offset_eV": -0.08, "conduction_offset_eV": 0.26, "work_of_separation_J_per_m2": 0.5, "shortest_distance_across_A": 2.41, "interface_dipole_eV": -0.96, "alignment": "between types I and II, as the two valence edges are nearly level"}, "standard_errors": {}, "definitions": {"valence_offset_eV": "The film's valence edge less the substrate's.", "conduction_offset_eV": "The film's conduction edge less the substrate's.", "work_of_separation_J_per_m2": "The energy to part the interface into two relaxed slabs, with the film still strained.", "shortest_distance_across_A": "The shortest distance between an atom of the substrate and one of the film.", "interface_dipole_eV": "How far joining raises the film's levels against the substrate's, from where a common vacuum level puts them."}, "search": ["the learned potential PET-MAD, with D3's dispersion, relaxed 32 placings of 2 pairs of endings, and has a work of separation of 0.63 J/m² for this one", "ThSe₂ ends, before relaxing and in one cell of its face, in Se, Se at 1.3 Å, Th₂ at 2.1 Å, Se at 3.0 Å", "AlInAs₂ ends, before relaxing and in one cell of its face, in AlAs, InAs at 2.1 Å", "AlInAs₂'s indices are on its ordered cell's axes, and its (100) is the (110) face of its parent zincblende"], "other_endings": ["in the same DFT with AlInAs₂ ending in InAs, AlAs at 2.1 Å, which ranks 0.12 J/m² behind: valence offset +0.05 eV, conduction offset +0.40 eV, dipole −0.93 eV and work of separation 0.37 J/m², with a bare ionisation energy of 5.31 eV for AlInAs₂ and As–Se nearest across (its joined cell's furthest atom, of Se, moved 1.21 Å; less sure, for next to no gap in the joined cell and a rearranged joined cell)"], "bonding": "shortest distance across 2.41 Å (Al–Se, the film's atom first); contacts within 1.17 times their covalent radii and 0.7 Å of both atoms' shortest: Al–Se 3.3 per nm² at 2.41–2.52 Å, As–Se 0.8 per nm² at 2.41 Å, As–Th 3.3 per nm² at 3.17–3.56 Å", "structure": {"cell_A": [[4.432, 9.085, 0.0], [-8.865, 9.085, 0.0], [0.0, 0.0, 60.48]], "symbols": "Se Se Th Th Se Se Se Se Th Th Se Se Se Se Th Th Se Se Se Se Th Th Se Se Se Se Th Th Se Se Se Se Th Th Se Se Se Se Th Th Se Se Se Se Th Th Se Se Se Se Th Th Se Se Se Se Th Th Se Se Se Se Th Th Se Se Se Se Th Th Se Se Se Se Th Th Se Se Se Se Th Th Se Se Se Se Th Th Se Se Se Se Th Th Se Se Se Se Th Th Se Se Se Se Th Th Se Se In As Al As In As Al As In As Al As In As Al As In As Al As In As Al As In As Al As In As Al As In As Al As In As Al As In As Al As In As Al As In As Al As In As Al As In As Al As In As Al As In As Al As In As Al As In As Al As In As Al As In As Al As In As Al As In As Al As In As Al As In As Al As In As Al As In As Al As In As Al As In As Al As In As Al As", "substrate_atoms": 108, "positions_from_the_learned_potential_A": [[-1.1, 10.93, 6.7], [-3.32, 13.8, 7.32], [-1.11, 14.68, 8.85], [-3.32, 10.64, 8.43], [-5.53, 8.45, 9.04], [-1.11, 12.14, 10.28], [-3.32, 15.25, 10.87], [-3.32, 9.72, 11.43], [-5.54, 7.98, 12.38], [-3.32, 12.53, 12.41], [-1.11, 14.27, 13.23], [-1.11, 10.58, 14.08], [-3.32, 16.68, 14.52], [-3.32, 12.99, 15.36], [-1.11, 14.73, 16.19], [-3.32, 10.19, 16.21], [-5.54, 8.45, 17.03], [-1.11, 12.14, 17.88], [-3.32, 15.12, 18.32], [-3.32, 9.72, 19.17], [-5.54, 7.98, 19.99], [-3.32, 12.53, 20.02], [-1.11, 14.27, 20.84], [-1.11, 10.58, 21.69], [-3.32, 16.68, 22.13], [-3.32, 12.99, 22.98], [-1.11, 14.73, 23.8], [-3.35, 10.12, 23.76], [-5.58, 8.44, 24.79], [-0.97, 12.03, 25.42], [-3.34, 15.13, 25.97], [-3.49, 9.59, 27.21], [-5.68, 7.56, 27.74], [-3.21, 12.41, 27.14], [-1.43, 13.64, 29.03], [-3.85, 16.86, 29.61], [-5.54, 10.93, 6.7], [1.11, 4.71, 7.32], [-5.54, 14.68, 8.85], [-7.75, 10.64, 8.43], [3.33, 8.45, 9.04], [-5.54, 12.14, 10.28], [1.11, 6.16, 10.87], [-7.76, 9.72, 11.43], [3.32, 7.98, 12.38], [1.11, 3.44, 12.41], [-5.54, 14.27, 13.23], [-5.54, 10.58, 14.08], [1.11, 7.59, 14.52], [1.11, 3.9, 15.36], [-5.54, 14.73, 16.19], [-7.76, 10.19, 16.21], [3.32, 8.45, 17.03], [-5.54, 12.14, 17.88], [1.11, 6.04, 18.32], [-7.76, 9.72, 19.17], [3.32, 7.98, 19.99], [1.11, 3.44, 20.02], [-5.54, 14.27, 20.84], [-5.54, 10.58, 21.69], [1.11, 7.59, 22.13], [1.11, 3.9, 22.98], [-5.54, 14.73, 23.8], [-7.75, 10.19, 23.81], [3.35, 8.48, 24.64], [-5.54, 11.98, 25.34], [1.18, 6.03, 25.94], [-7.8, 9.68, 27.26], [3.18, 7.7, 27.45], [1.22, 3.44, 27.44], [-5.26, 13.6, 28.65], [1.23, 7.41, 29.54], [-1.1, 1.84, 6.7], [-3.32, 4.71, 7.32], [-1.11, 5.6, 8.85], [1.11, 10.64, 8.43], [-1.1, 8.45, 9.04], [-1.11, 3.06, 10.28], [-3.32, 6.16, 10.87], [1.11, 9.72, 11.43], [-1.11, 7.98, 12.38], [-3.32, 3.44, 12.41], [-1.11, 5.18, 13.23], [-1.11, 1.49, 14.08], [-3.32, 7.59, 14.52], [-3.32, 3.9, 15.36], [-1.11, 5.64, 16.19], [1.11, 10.19, 16.21], [-1.11, 8.45, 17.03], [-1.11, 3.05, 17.88], [-3.32, 6.04, 18.32], [1.11, 9.72, 19.17], [-1.11, 7.98, 19.99], [-3.32, 3.44, 20.02], [-1.11, 5.18, 20.84], [-1.11, 1.49, 21.69], [-3.32, 7.59, 22.13], [-3.32, 3.9, 22.98], [-1.11, 5.64, 23.8], [1.12, 10.22, 23.89], [-1.11, 8.45, 24.76], [-1.08, 3.01, 25.47], [-3.4, 6.03, 25.88], [1.14, 9.85, 27.1], [-1.09, 7.8, 27.68], [-3.21, 3.67, 27.68], [-0.85, 4.92, 28.5], [-3.28, 6.5, 29.08], [3.77, 7.88, 53.1], [-1.32, 13.71, 53.78], [-1.81, 14.74, 51.61], [-4.22, 15.1, 51.54], [-4.9, 16.58, 49.45], [-1.23, 13.55, 49.49], [-1.81, 14.75, 47.41], [-4.22, 15.11, 47.41], [-4.9, 16.56, 45.35], [-1.22, 13.52, 45.35], [-1.81, 14.75, 43.28], [-4.22, 15.11, 43.28], [-4.9, 16.56, 41.22], [-1.22, 13.52, 41.22], [-1.81, 14.75, 39.15], [-4.22, 15.11, 39.15], [-4.9, 16.56, 37.09], [-1.22, 13.52, 37.09], [-1.75, 14.74, 35.04], [-4.17, 15.03, 35.11], [-5.02, 16.66, 33.29], [-1.12, 13.41, 33.03], [-1.63, 14.91, 31.23], [-4.05, 15.22, 31.38], [-2.43, 11.51, 53.1], [1.34, 8.26, 53.78], [0.85, 9.29, 51.61], [-1.56, 9.65, 51.54], [-2.24, 11.13, 49.45], [1.42, 8.1, 49.49], [0.85, 9.29, 47.41], [-1.56, 9.66, 47.41], [-2.24, 11.11, 45.35], [1.44, 8.07, 45.35], [0.85, 9.29, 43.28], [-1.56, 9.66, 43.28], [-2.24, 11.11, 41.22], [1.44, 8.07, 41.22], [0.85, 9.29, 39.15], [-1.56, 9.66, 39.15], [-2.24, 11.11, 37.09], [1.44, 8.07, 37.09], [0.8, 9.31, 35.08], [-1.6, 9.67, 34.95], [-2.16, 11.02, 32.72], [1.34, 8.05, 33.07], [0.76, 9.27, 31.02], [-1.58, 9.71, 30.47], [0.23, 6.06, 53.1], [-4.86, 11.89, 53.78], [-5.36, 12.92, 51.61], [1.1, 4.2, 51.54], [0.42, 5.68, 49.45], [-4.78, 11.73, 49.49], [-5.35, 12.93, 47.41], [1.1, 4.2, 47.41], [0.42, 5.66, 45.35], [-4.77, 11.7, 45.35], [-5.35, 12.93, 43.28], [1.1, 4.2, 43.28], [0.42, 5.66, 41.22], [-4.77, 11.7, 41.22], [-5.35, 12.93, 39.15], [1.1, 4.2, 39.15], [0.42, 5.66, 37.09], [-4.77, 11.7, 37.09], [-5.35, 12.9, 35.02], [1.11, 4.26, 34.96], [0.39, 5.61, 32.78], [-4.67, 11.73, 32.92], [-5.45, 13.19, 31.11], [1.06, 3.96, 30.74], [-5.98, 9.7, 53.1], [-2.2, 6.44, 53.78], [-2.7, 7.47, 51.61], [-5.11, 7.84, 51.54], [-5.79, 9.31, 49.45], [-2.12, 6.28, 49.49], [-2.69, 7.48, 47.41], [-5.1, 7.84, 47.41], [-5.79, 9.29, 45.35], [-2.11, 6.25, 45.35], [-2.69, 7.48, 43.28], [-5.1, 7.84, 43.28], [-5.79, 9.29, 41.22], [-2.11, 6.25, 41.22], [-2.69, 7.48, 39.15], [-5.1, 7.84, 39.15], [-5.79, 9.29, 37.09], [-2.11, 6.25, 37.09], [-2.69, 7.46, 35.02], [-5.11, 7.86, 34.97], [-5.87, 9.39, 32.94], [-2.12, 6.21, 32.95], [-2.83, 7.72, 31.16], [-5.2, 8.1, 30.83], [-3.32, 4.25, 53.1], [0.46, 0.99, 53.78], [-0.04, 2.02, 51.61], [1.98, 11.47, 51.54], [-3.13, 3.86, 49.45], [-8.33, 9.91, 49.49], [-0.03, 2.03, 47.41], [1.99, 11.47, 47.41], [-3.13, 3.84, 45.35], [-8.32, 9.88, 45.35], [-0.03, 2.03, 43.28], [1.99, 11.47, 43.28], [-3.13, 3.84, 41.22], [-8.32, 9.88, 41.22], [-0.03, 2.03, 39.15], [1.99, 11.47, 39.15], [-3.13, 3.84, 37.09], [-8.32, 9.88, 37.09], [-0.07, 2.14, 35.16], [1.96, 11.49, 34.98], [-3.04, 3.75, 32.78], [-8.38, 9.89, 33.21], [-0.28, 2.11, 31.37], [1.91, 11.42, 30.54]], "relaxed_positions_A": [[-1.1, 10.93, 6.7], [-3.32, 13.8, 7.32], [-1.11, 14.68, 8.85], [-3.32, 10.64, 8.43], [-5.53, 8.45, 9.04], [-1.11, 12.14, 10.28], [-3.32, 15.25, 10.87], [-3.32, 9.72, 11.43], [-5.54, 7.98, 12.38], [-3.32, 12.53, 12.41], [-1.11, 14.27, 13.23], [-1.11, 10.58, 14.08], [-3.32, 16.68, 14.52], [-3.32, 12.99, 15.36], [-1.11, 14.73, 16.19], [-3.32, 10.19, 16.21], [-5.54, 8.45, 17.03], [-1.11, 12.14, 17.88], [-3.32, 15.12, 18.32], [-3.32, 9.72, 19.17], [-5.54, 7.98, 19.99], [-3.32, 12.53, 20.02], [-1.11, 14.27, 20.84], [-1.11, 10.58, 21.69], [-3.32, 16.68, 22.13], [-3.32, 12.99, 22.98], [-1.11, 14.73, 23.8], [-3.36, 10.14, 23.77], [-5.59, 8.44, 24.81], [-0.98, 12.05, 25.45], [-3.32, 15.11, 26.01], [-3.45, 9.57, 27.29], [-5.67, 7.56, 27.76], [-3.26, 12.38, 27.15], [-1.45, 13.64, 29.03], [-3.85, 16.88, 29.63], [-5.54, 10.93, 6.7], [1.11, 4.71, 7.32], [-5.54, 14.68, 8.85], [-7.75, 10.64, 8.43], [3.33, 8.45, 9.04], [-5.54, 12.14, 10.28], [1.11, 6.16, 10.87], [-7.76, 9.72, 11.43], [3.32, 7.98, 12.38], [1.11, 3.44, 12.41], [-5.54, 14.27, 13.23], [-5.54, 10.58, 14.08], [1.11, 7.59, 14.52], [1.11, 3.9, 15.36], [-5.54, 14.73, 16.19], [-7.76, 10.19, 16.21], [3.32, 8.45, 17.03], [-5.54, 12.14, 17.88], [1.11, 6.04, 18.32], [-7.76, 9.72, 19.17], [3.32, 7.98, 19.99], [1.11, 3.44, 20.02], [-5.54, 14.27, 20.84], [-5.54, 10.58, 21.69], [1.11, 7.59, 22.13], [1.11, 3.9, 22.98], [-5.54, 14.73, 23.8], [-7.74, 10.19, 23.79], [3.36, 8.48, 24.66], [-5.54, 11.96, 25.33], [1.15, 6.03, 25.93], [-7.81, 9.66, 27.27], [3.19, 7.63, 27.42], [1.22, 3.41, 27.37], [-5.3, 13.59, 28.67], [1.23, 7.38, 29.55], [-1.1, 1.84, 6.7], [-3.32, 4.71, 7.32], [-1.11, 5.6, 8.85], [1.11, 10.64, 8.43], [-1.1, 8.45, 9.04], [-1.11, 3.06, 10.28], [-3.32, 6.16, 10.87], [1.11, 9.72, 11.43], [-1.11, 7.98, 12.38], [-3.32, 3.44, 12.41], [-1.11, 5.18, 13.23], [-1.11, 1.49, 14.08], [-3.32, 7.59, 14.52], [-3.32, 3.9, 15.36], [-1.11, 5.64, 16.19], [1.11, 10.19, 16.21], [-1.11, 8.45, 17.03], [-1.11, 3.05, 17.88], [-3.32, 6.04, 18.32], [1.11, 9.72, 19.17], [-1.11, 7.98, 19.99], [-3.32, 3.44, 20.02], [-1.11, 5.18, 20.84], [-1.11, 1.49, 21.69], [-3.32, 7.59, 22.13], [-3.32, 3.9, 22.98], [-1.11, 5.64, 23.8], [1.12, 10.21, 23.9], [-1.12, 8.46, 24.77], [-1.11, 3.0, 25.45], [-3.42, 6.02, 25.9], [1.15, 9.82, 27.08], [-1.05, 7.7, 27.65], [-3.24, 3.65, 27.68], [-0.86, 4.87, 28.45], [-3.26, 6.46, 29.1], [3.77, 7.87, 53.15], [-1.32, 13.7, 53.83], [-1.81, 14.73, 51.66], [-4.22, 15.1, 51.59], [-4.9, 16.57, 49.5], [-1.24, 13.54, 49.54], [-1.81, 14.74, 47.46], [-4.22, 15.1, 47.46], [-4.9, 16.56, 45.4], [-1.22, 13.51, 45.39], [-1.81, 14.74, 43.33], [-4.22, 15.1, 43.33], [-4.9, 16.56, 41.27], [-1.22, 13.51, 41.26], [-1.81, 14.74, 39.2], [-4.22, 15.1, 39.2], [-4.9, 16.56, 37.14], [-1.22, 13.51, 37.14], [-1.75, 14.74, 35.07], [-4.18, 15.04, 35.15], [-5.0, 16.65, 33.3], [-1.13, 13.41, 33.06], [-1.63, 14.89, 31.22], [-4.04, 15.22, 31.37], [-2.43, 11.51, 53.15], [1.34, 8.25, 53.83], [0.85, 9.28, 51.66], [-1.56, 9.65, 51.59], [-2.24, 11.12, 49.5], [1.42, 8.09, 49.54], [0.85, 9.29, 47.46], [-1.56, 9.65, 47.46], [-2.24, 11.11, 45.4], [1.43, 8.06, 45.39], [0.85, 9.29, 43.33], [-1.56, 9.65, 43.33], [-2.24, 11.11, 41.27], [1.43, 8.06, 41.26], [0.85, 9.29, 39.2], [-1.56, 9.65, 39.2], [-2.24, 11.11, 37.14], [1.43, 8.06, 37.14], [0.8, 9.3, 35.11], [-1.61, 9.67, 35.01], [-2.17, 11.0, 32.77], [1.36, 8.04, 33.09], [0.77, 9.24, 31.02], [-1.58, 9.69, 30.55], [0.23, 6.06, 53.15], [-4.86, 11.89, 53.83], [-5.36, 12.92, 51.66], [1.09, 4.2, 51.59], [0.41, 5.67, 49.5], [-4.78, 11.72, 49.54], [-5.35, 12.92, 47.46], [1.1, 4.2, 47.46], [0.42, 5.65, 45.4], [-4.77, 11.69, 45.39], [-5.35, 12.92, 43.33], [1.1, 4.2, 43.33], [0.42, 5.65, 41.27], [-4.77, 11.69, 41.26], [-5.35, 12.92, 39.2], [1.1, 4.2, 39.2], [0.42, 5.65, 37.14], [-4.77, 11.69, 37.14], [-5.35, 12.9, 35.06], [1.1, 4.26, 35.01], [0.39, 5.61, 32.83], [-4.68, 11.73, 32.96], [-5.46, 13.19, 31.14], [1.04, 4.01, 30.78], [-5.98, 9.69, 53.15], [-2.2, 6.44, 53.83], [-2.7, 7.47, 51.66], [-5.11, 7.83, 51.59], [-5.79, 9.3, 49.5], [-2.12, 6.27, 49.54], [-2.69, 7.47, 47.46], [-5.1, 7.83, 47.46], [-5.79, 9.29, 45.4], [-2.11, 6.24, 45.39], [-2.69, 7.47, 43.33], [-5.1, 7.83, 43.33], [-5.79, 9.29, 41.27], [-2.11, 6.24, 41.26], [-2.69, 7.47, 39.2], [-5.1, 7.83, 39.2], [-5.79, 9.29, 37.14], [-2.11, 6.24, 37.14], [-2.69, 7.46, 35.06], [-5.11, 7.87, 35.01], [-5.87, 9.39, 32.96], [-2.13, 6.2, 32.99], [-2.83, 7.68, 31.17], [-5.21, 8.09, 30.85], [-3.32, 4.24, 53.15], [0.46, 0.99, 53.83], [-0.04, 2.01, 51.66], [1.98, 11.46, 51.59], [-3.13, 3.85, 49.5], [-8.33, 9.91, 49.54], [-0.03, 2.02, 47.46], [1.99, 11.47, 47.46], [-3.13, 3.84, 45.4], [-8.32, 9.88, 45.39], [-0.03, 2.02, 43.33], [1.99, 11.47, 43.33], [-3.13, 3.84, 41.27], [-8.32, 9.88, 41.26], [-0.03, 2.02, 39.2], [1.99, 11.47, 39.2], [-3.13, 3.84, 37.14], [-8.32, 9.88, 37.14], [-0.08, 2.12, 35.18], [1.95, 11.49, 35.03], [-3.05, 3.74, 32.8], [-8.38, 9.9, 33.23], [-0.28, 2.13, 31.39], [1.9, 11.39, 30.56]], "largest_force_eV_per_A": 0.054}, "notes_on_the_results": {"warnings": ["The joined cell has next to no gap in r²SCAN, so the offsets depend on how the states there are filled.", "The joined cell has rearranged, moving an atom of Se in ThSe₂ by 1.3 Å, and another search could end elsewhere."]}, "run_times": ["structure search with the learned potential PET-MAD and D3 (228 atoms): 308 s on 16 vCPUs (Intel Xeon).", "r²SCAN+rVV10 potentials and edges of a bulk crystal in our DFT code, 2 runs (4 to 12 atoms): 4 to 7 s each on 16 vCPUs (AMD EPYC).", "HSE06 band edges of a bulk crystal in our DFT code, 2 runs (4 to 12 atoms): 7 to 12 s each on 16 vCPUs (AMD EPYC).", "r²SCAN+rVV10 relaxation of a slab in our DFT code, 5 runs (108 to 228 atoms): 100 to 1,281 s each on 16 vCPUs (Intel Xeon).", "r²SCAN+rVV10 single point of a slab in our DFT code, 5 runs (108 to 228 atoms): 118 to 409 s each on 16 vCPUs (AMD EPYC, Intel Xeon)."]}